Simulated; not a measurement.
{"property": "wetting of a surface by a metal: the energies of its first pseudomorphic layers", "metal": "V", "substrate": "Pt(110)", "series": ["Whole layers on Pt(110), by the metal", "Whole layers of V, by the substrate"], "slab": "The slab was cut from the bulk crystal, and its lowest 3 atoms are held. Its cell has 11 atoms.", "method": "Plane-wave PAW DFT, with a dipole correction, a 17×12 k-mesh shifted off Γ and 0.15 eV of Gaussian smearing, from which the energies are extrapolated to none. r²SCAN+rVV10 (cutoff 570 eV) chose the structures. PBEsol (420 eV), rev-vdW-DF2 (420 eV) and RPBE (420 eV) relaxed those again wherever they give a value, with no wider search. Each of these has its own lattice constant. In the DFT code each final energy had a search for lower electronic states with collinear spins, which doesn't try every magnetic order. There is no spin–orbit, zero-point or thermal term, and no vibrations were calculated. The free atom is in each method's lowest state, which needn't be the real atom's.", "search": "Each layer has one atom in the face's smallest cell. It was relaxed from each deep hollow of the best stack so far. The stacks of two and three were also built whole on the clean slab, with each layer in either of its two deepest places, and relaxed. Each method then relaxed the best again from a shifted start with no symmetry, while the other places may be saddles. The buried layer began as the first, with its atom and the substrate's top one swapped. The face's smallest cell allows nothing with a longer period, such as a slightly denser or looser layer, a dislocation, a ripple, or an alloy or antiferromagnetic order within a layer, any of which could lie lower. The clean face is unreconstructed too, which favours wetting where the real one reconstructs.", "definitions": "A layer's energy is the best stack's with it less the best without it, for each atom, over the unstrained bulk metal. If the first is negative, a whole layer is lower than large islands on this bare surface, so the metal wets it in equilibrium. If it's positive, this pseudomorphic layer alone doesn't wet.", "known_errors": "This method missed our own mark against measurements. In r²SCAN+rVV10 the first layer's sign gave the observed growth in 29 of 35 pairs, and wrongly said 'wets' in 1 and 'does not wet' in 5, while guessing that metals alone are wetted gets 29. Most of the latter misses are cobalt's. Real growth needn't be in equilibrium, and no nitride or carbide was among those pairs. On twelve of their own faces, metals' layers, which should be zero, were within 0.04 eV of it (about 1% of their cohesive energies). The smallest cell can hold a layer that isn't stable. ", "doubts": ["Some of these results are doubtful; see the notes after them."], "layers'_energies_over_the_bulk_metal_eV": {"layer 1": {"r²SCAN+rVV10": -1.18, "PBEsol": -0.86, "rev-vdW-DF2": -0.84, "RPBE": -0.79}, "layer 2": {"r²SCAN+rVV10": 0.44, "PBEsol": 0.6, "rev-vdW-DF2": 0.61, "RPBE": 0.58}, "layer 3": {"r²SCAN+rVV10": -0.23, "PBEsol": -0.39, "rev-vdW-DF2": -0.4, "RPBE": -0.3}}, "agreement_on_the_sign": {"layer 1": "all 4 methods agree", "layer 2": "all 4 methods agree", "layer 3": "all 4 methods agree"}, "first_layer's_change_of_the_surface_energy_J_per_m2": {"r²SCAN+rVV10": -1.74, "PBEsol": -1.26, "rev-vdW-DF2": -1.21, "RPBE": -1.12}, "first_layer's_binding_against_free_atoms_eV": {"r²SCAN+rVV10": 6.09, "PBEsol": 6.83, "rev-vdW-DF2": 6.4, "RPBE": 5.62}, "first_layer_buried_under_the_substrate's_top_layer_over_lying_on_it_eV": {"r²SCAN+rVV10": -0.42, "PBEsol": -0.55, "rev-vdW-DF2": -0.56, "RPBE": -0.57}, "free_atom's_unpaired_electrons": {"r²SCAN+rVV10": 5.0, "PBEsol": 5.0, "rev-vdW-DF2": 5.0, "RPBE": 5.0}, "bulk_metal_cohesive_energy_eV": {"r²SCAN+rVV10": 4.91, "PBEsol": 5.97, "rev-vdW-DF2": 5.56, "RPBE": 4.83}, "in_r²SCAN+rVV10": {"surface_cell_ang": [[2.776, 0.0], [0.0, 3.926]], "bulk_metal": "bcc, with a = 2.975 Å", "principal_strains_of_the_layers_percent": {"against fcc (110) at the same volume per atom": [4.7, 4.7]}, "clean_slab": {"work_function_eV": 5.38}, "with 1 layer": {"neighbours_beneath_from_the_first_layer_up": ["1 Pt at 2.50 Å and 4 Pt at 2.58 Å, and straight above Pt at a depth of 2.50 Å"], "bader_charges_from_the_first_layer_up_e": [1.08], "Hirshfeld_moments_from_the_first_layer_up_muB": [1.94], "top_layer's_d_band_centre_within_-10_to_8_eV_of_the_Fermi_level_eV": 0.19, "work_function_eV": 3.7, "atoms_ang": ["Pt 0.000 0.000 2.000", "Pt 1.388 1.963 3.388", "Pt 0.000 0.000 4.776", "Pt 1.388 1.963 6.180", "Pt -0.001 0.000 7.559", "Pt 1.386 1.963 8.958", "Pt -0.003 0.000 10.346", "Pt 1.384 1.963 11.753", "Pt -0.006 0.000 13.148", "Pt 1.381 1.963 14.549", "Pt -0.007 0.000 16.110", "V 1.381 1.962 17.051"]}, "with 2 layers": {"neighbours_beneath_from_the_first_layer_up": ["1 Pt at 2.62 Å and 4 Pt at 2.65 Å, and straight above Pt at a depth of 2.62 Å", "1 Pt at 2.58 Å and 4 V at 2.81 Å, and straight above Pt at a depth of 2.58 Å"], "bader_charges_from_the_first_layer_up_e": [0.72, 0.33], "Hirshfeld_moments_from_the_first_layer_up_muB": [1.43, -2.41], "top_layer's_d_band_centre_within_-10_to_8_eV_of_the_Fermi_level_eV": 0.89, "work_function_eV": 3.76, "atoms_ang": ["Pt 0.000 0.000 2.000", "Pt 1.388 1.963 3.388", "Pt 0.000 0.000 4.776", "Pt 1.388 1.963 6.179", "Pt 0.001 0.000 7.558", "Pt 1.389 1.963 8.950", "Pt 0.001 0.000 10.350", "Pt 1.389 1.963 11.742", "Pt 0.002 0.000 13.159", "Pt 1.390 1.963 14.563", "Pt 0.002 0.000 16.067", "V 1.390 1.963 17.187", "V 2.779 3.925 18.647"]}, "with 3 layers": {"neighbours_beneath_from_the_first_layer_up": ["2 Pt at 2.59 Å, 1 Pt at 2.62 Å and 2 Pt at 2.73 Å, and straight above Pt at a depth of 2.62 Å", "2 V at 2.51 Å and 1 Pt at 2.55 Å", "2 V at 2.48 Å, 1 V at 2.54 Å and 2 V at 2.80 Å"], "bader_charges_from_the_first_layer_up_e": [0.8, 0.27, -0.03], "Hirshfeld_moments_from_the_first_layer_up_muB": [-0.4, -0.93, 2.01], "top_layer's_d_band_centre_within_-10_to_8_eV_of_the_Fermi_level_eV": 0.82, "work_function_eV": 4.06, "atoms_ang": ["Pt 0.000 0.000 2.000", "Pt 1.388 1.963 3.388", "Pt 0.000 0.000 4.776", "Pt 1.388 1.963 6.179", "Pt 0.000 0.000 7.558", "Pt 1.390 1.963 8.951", "Pt 0.003 0.000 10.348", "Pt 1.389 1.964 11.741", "Pt 0.002 0.001 13.152", "Pt 1.381 1.964 14.561", "Pt -0.020 0.001 16.048", "V 1.500 1.964 17.178", "V 3.443 3.926 18.508", "V 5.131 5.890 19.565"]}, "with the buried layer": {"top_atoms_ang": ["Pt -0.005 0.000 13.132", "Pt 1.383 1.963 14.514", "V -0.005 0.000 15.802", "Pt 1.383 1.963 17.135"]}}, "notes_on_the_results": {"doubts": ["The program questioned the state or energy of the free atom in PBEsol (fractionally_occupied_shell) and the free atom in rev-vdW-DF2 (fractionally_occupied_shell).", "The clean slab is magnetic in r²SCAN+rVV10, which may be an artefact, and the energies there include whatever of that magnetism the metal quenches."]}, "run_times": ["r²SCAN+rVV10 relaxation of a bulk metal in the DFT code, 2 runs (1 atoms): 10 to 23 s each on 8 vCPUs (AMD EPYC).", "r²SCAN+rVV10 relaxation of a clean slab (11 atoms): 303 s on 16 vCPUs (AMD EPYC).", "r²SCAN+rVV10 relaxation of whole layers, with the search for lower states, in the DFT code, 14 runs (12 to 14 atoms): 1,672 to 11,414 s each on 8 vCPUs (AMD EPYC, AMD EPYC 9755, Intel Xeon).", "r²SCAN+rVV10 relaxation of whole layers from a shifted start, with no symmetry, in the DFT code, 6 runs (12 to 14 atoms): 427 to 899 s each on 8 vCPUs (AMD EPYC, AMD EPYC 9755, Intel Xeon).", "PBEsol relaxation of a bulk metal in the DFT code, 2 runs (1 atoms): 7 to 11 s each on 8 vCPUs (AMD EPYC).", "PBEsol relaxation of a clean slab (11 atoms): 15 s on 16 vCPUs (AMD EPYC).", "PBEsol relaxation of whole layers, with the search for lower states, in the DFT code, 4 runs (12 to 14 atoms): 203 to 443 s each on 8 vCPUs (AMD EPYC).", "PBEsol relaxation of whole layers from a shifted start, with no symmetry, in the DFT code, 4 runs (12 to 14 atoms): 86 to 435 s each on 8 vCPUs (AMD EPYC).", "rev-vdW-DF2 relaxation of a bulk metal in the DFT code, 2 runs (1 atoms): 9 to 11 s each on 8 vCPUs (AMD EPYC).", "rev-vdW-DF2 relaxation of a clean slab (11 atoms): 21 s on 16 vCPUs (AMD EPYC).", "rev-vdW-DF2 relaxation of whole layers, with the search for lower states, in the DFT code, 4 runs (12 to 14 atoms): 280 to 555 s each on 8 vCPUs (AMD EPYC).", "rev-vdW-DF2 relaxation of whole layers from a shifted start, with no symmetry, in the DFT code, 4 runs (12 to 14 atoms): 88 to 389 s each on 8 vCPUs (AMD EPYC).", "RPBE relaxation of a bulk metal in the DFT code, 2 runs (1 atoms): 8 to 10 s each on 8 vCPUs (AMD EPYC).", "RPBE relaxation of a clean slab (11 atoms): 15 s on 16 vCPUs (AMD EPYC).", "RPBE relaxation of whole layers, with the search for lower states, in the DFT code, 4 runs (12 to 14 atoms): 296 to 511 s each on 8 vCPUs (AMD EPYC).", "RPBE relaxation of whole layers from a shifted start, with no symmetry, in the DFT code, 4 runs (12 to 14 atoms): 142 to 270 s each on 8 vCPUs (AMD EPYC).", "relaxation of a stack of layers in the DFT code, with no result as it ran out of memory, 5 runs: 3,193 to 5,985 s each on 8 vCPUs (AMD EPYC, Intel Xeon).", "r²SCAN+rVV10 relaxation of whole layers, with the search for lower states, in the DFT code, 5 runs (14 atoms): 975 to 2,336 s each on 16 vCPUs (AMD EPYC, Intel Xeon).", "r²SCAN+rVV10 single point of a clean slab, with the search for lower states, in the DFT code (11 atoms): 325 s on 16 vCPUs (AMD EPYC).", "r²SCAN+rVV10 states of a free atom in the DFT code (1 atoms): 83 s on 8 vCPUs (AMD EPYC).", "PBEsol single point of a clean slab, with the search for lower states, in the DFT code (11 atoms): 51 s on 16 vCPUs (AMD EPYC).", "PBEsol states of a free atom in the DFT code (1 atoms): 22 s on 8 vCPUs (AMD EPYC).", "rev-vdW-DF2 single point of a clean slab, with the search for lower states, in the DFT code (11 atoms): 60 s on 16 vCPUs (AMD EPYC).", "rev-vdW-DF2 states of a free atom in the DFT code (1 atoms): 48 s on 8 vCPUs (AMD EPYC).", "RPBE single point of a clean slab, with the search for lower states, in the DFT code (11 atoms): 60 s on 16 vCPUs (AMD EPYC).", "RPBE states of a free atom in the DFT code (1 atoms): 31 s on 8 vCPUs (AMD EPYC)."]}